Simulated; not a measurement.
{"property": "how strain changes a point defect's energies", "host": "germanium", "formula": "Ge", "defect": "Mo on a site of Ge", "symbol": "Mo_Ge", "method": "Plane-wave PAW DFT, in a supercell of 256 sites with one k-point away from Γ, Gaussian smearing of 0.01 eV and no symmetry, at 0 K and without vibrations, dispersion or spin–orbit coupling. Each charge starts from its own lowest site, structure and spin, which a search of many sites, rebonded shapes and random moves had found in r²SCAN and HSE06, without strain. Other low shapes or spins were tried again here, and any that came lower was taken. HSE06 relaxed the atoms to 0.005 eV/Å without strain, and to 0.01 at each strain of the series. DD-r²SCAN and r²SCAN each moved the atoms again, without strain. Each method has its own lattice and elastic constants, and its cutoff's middle is 390 eV in HSE06, 450 eV in DD-r²SCAN and 450 eV in r²SCAN. DD-r²SCAN is a dielectric-dependent global hybrid on r²SCAN, whose 5.8% of exact exchange is the inverse of r²SCAN's optical permittivity. Each relaxed cell was searched for lower electronic states, with an open shell's net spin held. A strained one starts from the unstrained structure and magnetic order, so another form may come lower under strain. Dipoles come from the stress less the perfect supercell's, averaged over the defect's own symmetry. Charged formation energies have Kumagai and Oba's correction, with r²SCAN's static permittivity and its slope in the strain. Their dipoles take the band edge's own slope, in place of the program's estimated offset.", "known_error": "Against measurements, and as a share of their mean size, HSE06 missed the volumes of 12 dopants in Si, Ge, GaAs and diamond by 20% on average, the pressure shifts of 16 levels in Si, Ge, GaAs and InP by 19%, and the traceless dipoles of 6 defects in Si and diamond by 26%, with every clear sign right. Most of those levels' shifts are largely the band's own. No other host was checked, and so no oxide or nitride.", "definitions": "Strain and stress are positive in tension. The conventional cell's a lies along x and its b in the plane of x and y, and tensors are listed as xx, yy, zz, yz, xz and xy. The elastic dipole is minus the formation energy's slope in the strain, with the atoms' chemical potentials fixed. The relaxation volume is that energy's slope in the pressure, where 1 Å³ is 6.24 meV/GPa. It's the crystal's change of volume at a fixed number of sites. An atom's listed neighbours are only its nearest, and may leave out bonds that are over about a tenth longer. A charged defect's values depend on where its electrons go, and have the Fermi level tied to the valence band's top unless they name the conduction band. Where a strain splits either edge, dipoles and slopes take its mean, while the series takes the highest valence state and the lowest conduction one. Germanium's gap and conduction edge are taken at L, as in the real crystal, though a method can put Γ lower. Under biaxial strain the crystal is a film on the named plane with a free face, and under uniaxial stress a bar along the named direction with free sides, both by linear elasticity. Slopes are for the printed orientation under each equivalent plane or direction. The series takes at each sign the one that lowers the energy most, as if the defect could turn. Each charge is oriented and turned by itself, so the difference of two charges' printed slopes needn't be a level's.", "notes": ["In this host relaxation volumes, and the slopes that follow from them, depend on the supercell's size. In r²SCAN a larger supercell changed 9 of 13 tested states' relaxation volumes in this host by 12 to 36%.", "At the charge -1: Another spin lay close in the search, so the spin is uncertain."], "host_crystal": {"space_group": "Fd-3m", "a_b_c_Å": {"HSE06": [5.686, 5.686, 5.686], "DD-r²SCAN": [5.667, 5.667, 5.667], "r²SCAN": [5.676, 5.676, 5.676]}, "volume_per_atom_Å3": {"HSE06": 22.98, "DD-r²SCAN": 22.75, "r²SCAN": 22.86}, "bulk_modulus_GPa": {"HSE06": 72, "DD-r²SCAN": 74, "r²SCAN": 72}, "elastic_constants_in_HSE06_GPa": {"C11": 128, "C12": 44, "C44": 68}, "band_gap_eV": {"HSE06": 0.74, "DD-r²SCAN": 0.67, "r²SCAN": 0.43}, "gap_under_pressure_meV_per_GPa": {"HSE06": 50.6, "DD-r²SCAN": 48.3, "r²SCAN": 46.5}, "dipole_to_add_per_unit_charge_for_the_conduction_band_in_HSE06_eV": [3.7, 3.7, 3.7, 0.0, 0.0, 0.0]}, "states": [{"charge": 0, "net_spin_μB": 2, "structure_in_HSE06": {"point_group_within_0.04_Å": "-43m", "in_words": "One Mo has 4 Ge at 2.50 Å, and lies on a site of Ge, which in the perfect crystal has 4 neighbours at a mean 2.46 Å. The largest moments, in μB, are 1.88 on Mo.", "nearest_atoms_Å": ["Mo 0.00 0.00 0.00", "Ge 1.44 -1.44 -1.44", "Ge -1.45 1.44 -1.44", "Ge -1.44 -1.44 1.44", "Ge 1.44 1.44 1.45"]}, "Bader_charges_and_volumes_in_HSE06": "Mo +0.51 e and 22.9 Å³", "elastic_dipole_eV": {"HSE06": [2.1, 2.1, 2.1, 0.0, 0.0, 0.0], "DD-r²SCAN": [2.4, 2.4, 2.4, 0.0, 0.0, 0.0], "r²SCAN": [2.2, 2.2, 2.2, 0.0, 0.0, 0.0]}, "relaxation_volume_Å3": {"HSE06": 4.8, "DD-r²SCAN": 5.1, "r²SCAN": 5.0}, "slopes_of_the_formation_energy": {"meV_per_%_of_biaxial_strain": {"(0 0 1), (0 1 0), (1 0 0)": {"HSE06": -28, "DD-r²SCAN": -31, "r²SCAN": -29}}, "meV_per_%_of_strain_under_uniaxial_stress": {"[1 1 0], [1 -1 0], [1 0 -1], [0 1 1], [1 0 1], [0 1 -1]": {"HSE06": -14, "DD-r²SCAN": -15, "r²SCAN": -14}}}}, {"charge": -1, "net_spin_μB": 1, "structure_in_HSE06": {"point_group_within_0.04_Å": "-42m", "in_words": "One Mo has 4 Ge at 2.46 Å, and lies on a site of Ge, which in the perfect crystal has 4 neighbours at a mean 2.46 Å. The largest moments, in μB, are 0.93 on Mo.", "nearest_atoms_Å": ["Mo 0.00 0.00 0.00", "Ge 1.43 -1.40 -1.43", "Ge -1.43 1.40 -1.43", "Ge -1.43 -1.40 1.43", "Ge 1.43 1.40 1.43"]}, "Bader_charges_and_volumes_in_HSE06": "Mo +0.44 e and 22.6 Å³", "elastic_dipole_eV": {"HSE06": [1.4, 2.8, 1.4, 0.0, 0.0, 0.0], "DD-r²SCAN": [1.4, 3.1, 1.4, 0.0, 0.0, 0.0], "r²SCAN": [1.3, 2.9, 1.3, 0.0, 0.0, 0.0]}, "relaxation_volume_Å3": {"HSE06": 4.1, "DD-r²SCAN": 4.3, "r²SCAN": 4.0}, "relaxation_volume_with_the_Fermi_level_at_the_conduction_band_Å3": {"HSE06": -4.0, "DD-r²SCAN": -3.5, "r²SCAN": -3.4}, "slopes_of_the_formation_energy": {"meV_per_%_of_biaxial_strain": {"(0 0 1), (1 0 0)": {"HSE06": -32, "DD-r²SCAN": -35, "r²SCAN": -33}, "(0 1 0)": {"HSE06": -9, "DD-r²SCAN": -7, "r²SCAN": -5}}, "meV_per_%_of_strain_under_uniaxial_stress": {"[1 1 0], [1 -1 0], [0 1 1], [0 1 -1]": {"HSE06": -16, "DD-r²SCAN": -17, "r²SCAN": -16}, "[1 0 -1], [1 0 1]": {"HSE06": -4, "DD-r²SCAN": -4, "r²SCAN": -2}}}}], "levels": [{"transition": "(0/-1)", "notes": ["In DD-r²SCAN and r²SCAN it lies outside the gap."], "above_the_valence_band_eV": {"HSE06": 0.72, "DD-r²SCAN": 0.68, "r²SCAN": 0.54}, "growth_of_its_distance_from_the_valence_band_meV_per_GPa": {"HSE06": -4, "DD-r²SCAN": -5, "r²SCAN": -6}, "growth_of_its_distance_from_the_conduction_band_meV_per_GPa": {"HSE06": 55, "DD-r²SCAN": 54, "r²SCAN": 53}}], "agreement_of_the_methods": "Each of the defect's volumes and slopes has 3 methods. Of the 10 that aren't close to zero, they agree on every sign, and their range is a median 9% of the largest size. They agree on the order of the charges' volumes.", "series_in_HSE06": {"hydrostatic_pressure": {"volume_change_%": [-1.5, 0.0, 1.5], "pressure_GPa": [1.13, 0.0, -1.04], "band_gap_eV": [0.796, 0.74, 0.686], "charge_0": {"change_in_formation_energy_meV": [33, 0, -31], "mean_distance_from_Mo_to_its_4_nearest_Ge_Å": [2.49, 2.499, 2.509]}, "charge_-1": {"change_in_formation_energy_meV": [28, 0, -27], "mean_distance_from_Mo_to_its_4_nearest_Ge_Å": [2.448, 2.457, 2.466]}, "(0/-1)_above_the_valence_band_eV": [0.713, 0.718, 0.722], "notes": ["At +1.5%, (0/-1) lies in the conduction band, so the charge -1 isn't stable in the gap there, though the supercell holds it."]}, "biaxial_strain_on_(0 0 1)_unless_another_is_named": {"strain_%": [-2.0, -1.0, 0.0, 1.0, 2.0], "stress_GPa": [-3.05, -1.47, 0.0, 1.36, 2.62], "volume_change_per_unit_strain": 1.3, "band_gap_eV": [0.715, 0.735, 0.74, 0.598, 0.45], "rise_of_the_valence_top_beyond_its_mean_slope_meV": [101, 48, 0, 91, 179], "what_spin–orbit_coupling_would_add_to_that_rise_meV": [1, 0, 0, -35, -54], "charge_0": {"change_in_formation_energy_meV": [38, 24, 0, -31, -68], "mean_distance_from_Mo_to_its_4_nearest_Ge_Å": [2.482, 2.49, 2.499, 2.508, 2.517]}, "charge_-1": {"plane": ["(0 1 0)", "(0 1 0)", null, "(0 0 1)", "(0 0 1)"], "change_in_formation_energy_meV": [-105, -44, 0, -129, -263], "mean_distance_from_Mo_to_its_4_nearest_Ge_Å": [2.443, 2.45, 2.457, 2.465, 2.473]}, "(0/-1)_above_the_valence_band_eV": [0.575, 0.65, 0.718, 0.62, 0.523], "notes": ["At +1% and +2%, (0/-1) lies in the conduction band, so the charge -1 isn't stable in the gap there, though the supercell holds it."]}, "uniaxial_stress_along_[1 1 0]_unless_another_is_named": {"strain_%": [-1.0, 0.0, 1.0], "stress_GPa": [-1.42, 0.0, 1.35], "volume_change_per_unit_strain": 0.64, "band_gap_eV": [0.639, 0.74, 0.616], "rise_of_the_valence_top_beyond_its_mean_slope_meV": [68, 0, 44], "what_spin–orbit_coupling_would_add_to_that_rise_meV": [-27, 0, -12], "charge_0": {"change_in_formation_energy_meV": [11, 0, -16], "mean_distance_from_Mo_to_its_4_nearest_Ge_Å": [2.495, 2.499, 2.503]}, "charge_-1": {"direction": ["[1 0 -1]", null, "[1 1 0]"], "change_in_formation_energy_meV": [-67, 0, -62], "mean_distance_from_Mo_to_its_4_nearest_Ge_Å": [2.454, 2.457, 2.461]}, "(0/-1)_above_the_valence_band_eV": [0.64, 0.718, 0.672], "notes": ["At -1% and +1%, (0/-1) lies in the conduction band, so the charge -1 isn't stable in the gap there, though the supercell holds it."]}}, "run_times": ["HSE06 relaxation and search for lower states of the perfect supercell, in the DFT code (256 atoms): 84 s on one H200.", "HSE06 relaxation and search for lower states, in the DFT code, 2 runs (256 atoms): 99 to 349 s each on one H100.", "HSE06 relaxations and searches for lower states under strain of the perfect supercell, in the DFT code, 5 runs (256 atoms): 146 to 286 s each on one H200.", "HSE06 relaxations and searches for lower states under strain, in the DFT code, 2 runs (256 atoms): 748 to 2,229 s each on one H100.", "r²SCAN relaxation and search for lower states of the perfect supercell, in the DFT code (256 atoms): 252 s on 32 vCPUs (AMD EPYC).", "r²SCAN relaxation, in the DFT code, 2 runs (256 atoms): 455 to 555 s each on 32 vCPUs (AMD EPYC, AMD EPYC 9755).", "DD-r²SCAN relaxation and search for lower states of the perfect supercell, in the DFT code (256 atoms): 108 s on one H200.", "DD-r²SCAN relaxation and search for lower states, in the DFT code, 2 runs (256 atoms): 118 to 276 s each on one H100.", "r²SCAN relaxation and search for lower states, in the DFT code, 2 runs (256 atoms): 865 to 2,680 s each on 32 vCPUs (AMD EPYC 9755)."]}